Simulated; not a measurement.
{"formula": "Zr2MnAu", "space_group": "P4/mmm", "property": "Bader charges", "method": {"name": "r²SCAN, with Bader's analysis of the density", "program": "our DFT code", "known_error": "In our tests on over 100 crystals, our DFT code's and VASP's mean charges of an element differed by 0.01 e in the median, and by about 0.3 e at most, in perchlorates, where our DFT code's match a calculation with all the electrons."}, "notes": ["A Bader charge is not an oxidation state: in a salt it's usually smaller, and in an alloy it also counts how the atoms share the space.", "Our own script averages the atoms' charges, and gives any maximum of the density on a bond between two like atoms of a non-metal or metalloid to those atoms.", "Electrons between the atoms, as in an electride, count as an atom's unless the density has a maximum there.", "The values leave out spin–orbit coupling.", "The remaining notes are on the crystal's structure and ground state.", "r²SCAN can give a metal moments that are too large, or that the real one lacks, and can choose the wrong order."], "caution": "The crystal's structure or ground state is in some doubt; see the notes after the results.", "values": {"mean_charges_e": {"Zr": 1.1, "Mn": -0.78, "Au": -1.42}, "mean_basin_volumes_Å3": {"Zr": 16.6, "Mn": 19.6, "Au": 24.6}}, "structure": {"cell": {"a": 3.146, "c": 7.82}, "sites": [["Zr", "2g", 0, 0, 0.2434], ["Mn", "1c", 0.5, 0.5, 0], ["Au", "1d", 0.5, 0.5, 0.5]], "relaxed_in": "r²SCAN", "starting_structure": "a guess, made by putting other elements into a known structure and scaling its cell"}, "ground_state": {"method": "r²SCAN", "program": "our DFT code", "energy_above_hull_meV_per_atom": 63, "magnetic_order": "ferrimagnetic"}, "notes_on_the_results": {"notes": ["The remaining notes are on the crystal's structure and ground state.", "The crystal's relaxation moved far from the starting structure."]}, "run_times": {"this_property": ["Our DFT code, r²SCAN single point with Bader charges (4 atoms, 3,600 k-points, spin-polarised): 32 s on 16 vCPUs (AMD EPYC)."]}}